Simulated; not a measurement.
{"reaction": "GaH2F + H2 → GaH3 + HF", "what": "Hydrogenolysis in the gas: one H of H2 takes the place of F on Ga, and that leaves with the other.", "about": "One reaction of two uncharged molecules in the gas. The first is a precursor for atomic layer or chemical vapour deposition, a fragment of one or the product of its earlier exchanges, and the other a co-reactant, etchant, by-product or radical that it may meet. Such reactions run where doses overlap, and are only analogues of those on a surface. The reaction was listed by rule, so the same pair may react faster in another way, and its molecules may never have been made. Each is taken as a monomer, though some, such as BH3 and many of Al's, dimerise. Formulas show which atoms are joined, and no multiple bonds.", "method": {"program": "PySCF 2.15.1, in Gaussian basis sets with density fitting. Elements beyond Kr have scalar-relativistic core potentials, and lighter ones no relativity.", "search": "The learned potential OrbMol-v2 searched each molecule's shapes, conformers and spins. It sought the path from random guesses with the bonds half made, and by drawing the free molecules together, and followed each saddle down on both sides. Isomers of one complex are taken to interconvert freely.", "structures": "The lowest few forms of each molecule and the lowest path's saddles were relaxed in ωB97X-D3(BJ), in def2-TZVP with def2-SVP on C and H. So were that path's intermediates, and the reactants' complex and the deepest one where the potential binds them by over 34 kJ/mol, in one whole spin. That functional also gave the harmonic vibrations (by finite differences), the dipoles, the Mayer bond orders and the Hirshfeld charges, whose free atoms are spherical, spin-restricted Hartree–Fock ones.", "energies": "Single points on those structures in def2-TZVPD, with no counterpoise correction. ωB97M-V is the main method, and each molecule has the spin that is lowest in it. Open shells are unrestricted, and so is a singlet saddle, pair's complex or molecule with a partly filled d shell, where ωB97X-D3(BJ) finds that lower. Those states were tested for stability only in that functional, from which the others start. The d⁰ molecules of Cr, Ru and Os were tested too, unless a doubt says otherwise, but are taken as open shells only where all four functionals prefer that by 8 kJ/mol or more, since exact exchange favours it. Other singlet molecules are restricted and untested. r²SCAN has no exact exchange, and usually puts barriers too low. Spin–orbit coupling is left out, but for the levels of free O, OH and halogen atoms, which are from separate first-order PBE0 runs in our DFT code.", "CCSD(T)": "On restricted Hartree–Fock orbitals with a frozen core, in def2-TZVPP, plus MP2's change on going to def2-QZVPP. It isn't extrapolated to a complete basis. Transition metals' outer s and p shells, and the d shells of Ga to Br and In to I, are correlated in these valence bases with no counterpoise correction, which overbinds their saddles and complexes (by up to 26 kJ/mol, or 39%, in a few tests in MP2).", "thermal_terms": "Ideal gases at 1 bar, of rigid rotors with unscaled harmonic vibrations, each in one conformer. The entropy of modes under about 100 cm⁻¹ is damped by Grimme's formula. All the methods share these terms.", "rates": "Transition-state theory from the free reactants over each saddle, with Eckart's tunnelling. That is in series with their meeting, as hard spheres 5 Å across, and with the products' parting, by detailed balance with such a meeting (or for a single product, with its falling apart at kT/h). They're forward rates, in the limit of high pressure, with any complex in a steady state. An error of 10 kJ/mol changes one eightfold at 300 °C. The shared entropies' error can be tenfold too, and isn't in the spread."}, "known_errors": ["Against measurements on small molecules, ωB97M-V missed three of our five marks. Its reaction enthalpies are off by 7 kJ/mol on average (8%) in 27 cases with no transition metal, which passed, and by 20 (24%) in 14 with one, which missed. Its 16 rates of abstraction are off threefold on average, which passed. Its 12 other rates are off twentyfold, and their changes between like cases by 106%, which missed. The worst are its only two of transition metals: Ti(NMe2)4 with NH3 is ten million times too slow, for no known reason, and Fe(CO)4 with H2, which changes spin, 20,000 times too fast. Its 20 activation energies are off by 7 kJ/mol (42%), which missed. In that order CCSD(T), which lacks that Ti case, is off by 6%, 16%, elevenfold, eightfold and 21%. Four more cases have no calculated rate. Nearly all the rates are of silanes and germanes, and none is of Mo, W, Ru, Rh or Ir, nor of an exchange between centres, a silylation, an addition to an oxo or a transfer of O.", "In 47 random cases with a rate, most of them small, a separate search from other random starts gave one over ten times higher in 1 (2%), by 300,000 times, and over ten times lower in 2.", "DFT refines only the potential's lowest saddle for a stage, unless that fails. "], "molecules": {"GaH2F": {"spin": "singlet", "reacting_bonds": ["Ga–F 1.76 Å, order 0.95"], "charges_e": ["Ga +0.54"], "dipole_D": 2.26, "symmetry_number": 2}, "H2": {"spin": "singlet", "reacting_bonds": ["H–H 0.76 Å, order 1.00"], "dipole_D": 0.0, "symmetry_number": 2}, "GaH3": {"spin": "singlet", "reacting_bonds": ["Ga–H 1.57 Å, order 0.96"], "charges_e": ["Ga +0.40"], "dipole_D": 0.0, "symmetry_number": 6}, "HF": {"spin": "singlet", "reacting_bonds": ["H–F 0.93 Å, order 0.97"], "dipole_D": 1.9, "symmetry_number": 1}}, "reaction_enthalpy_at_298_K_kJ_mol": {"ωB97M-V": 89.5, "PW6B95-D3(BJ)": 93.1, "PBE0-D3(BJ)": 84.6, "r²SCAN-D4": 99.1, "CCSD(T)": 87.9, "range": "14.5 kJ/mol, 16% of their mean size", "signs": "agree"}, "of_which_zero_point_kJ_mol": 7.7, "reaction_entropy_at_298_K_J_mol_K": 8.3, "ωB97M-V_reaction_free_energy_at_1_bar_kJ_mol": {"100 °C": 86.4, "200 °C": 85.9, "300 °C": 85.4, "400 °C": 85.1}, "paths": [{"whole_spin": "singlet", "tries": 192, "path": "The lowest found. A lower one may exist.", "stages": [{"saddle_between": "the reactants' complex and the products' complex, by descents in DFT", "imaginary_mode_cm-1": "1033i", "enthalpy_over_the_free_reactants_at_298_K_kJ_mol": {"ωB97M-V": 100.0, "PW6B95-D3(BJ)": 101.3, "PBE0-D3(BJ)": 88.2, "r²SCAN-D4": 87.7, "CCSD(T)": 104.7, "range": "17.0 kJ/mol, 18% of their mean size", "signs": "agree"}, "of_which_zero_point_kJ_mol": 11.5, "entropy_at_298_K_J_mol_K": -114.9, "parting": ["Ga–F 2.02 Å, order 0.45", "H–H 1.05 Å, order 0.41"], "forming": ["Ga–H 1.77 Å, order 0.52", "H–F 1.17 Å, order 0.41"], "other_bonds_between_the_two": ["Ga–H 1.85 Å, order 0.18"], "charge_on_the_first_reactants_atoms_e": -0.02, "structure_Å": "Ga 0.00 0.00 0.00; F 1.20 -0.30 -1.61; H 0.81 0.77 1.08; H -1.47 0.12 -0.49; H 1.00 -1.25 -0.94; H 0.55 -1.68 -0.10"}]}], "rates": {"°C": [100, 200, 300, 400], "log10_rate_constant_cm3_per_molecule_and_s": {"ωB97M-V": [-26.1, -23.1, -21.2, -19.8], "PW6B95-D3(BJ)": [-26.3, -23.3, -21.3, -19.9], "PBE0-D3(BJ)": [-24.5, -21.9, -20.1, -18.9], "r²SCAN-D4": [-24.7, -22.0, -20.2, -18.9], "CCSD(T)": [-26.8, -23.7, -21.6, -20.1], "range": [2.3, 1.8, 1.5, 1.2]}, "ωB97M-V_log10_chance_per_collision": [-17.3, -14.4, -12.5, -11.1], "ωB97M-V_limited_at_300_°C_by": "a saddle", "ωB97M-V_tunnelling_factor_at_the_highest_saddle": [1.9, 1.5, 1.3, 1.2]}, "run_times": ["search over shapes, conformers and spins, with the learned potential OrbMol-v2, 4 runs (2 to 4 atoms): 11 to 15 s each on 4 vCPUs (AMD EPYC, Intel Xeon).", "ωB97X-D3(BJ) relaxations and vibrations, and single points in four functionals, in PySCF, 4 runs (2 to 4 atoms): 8 to 42 s each on 4 vCPUs (AMD EPYC, Intel Xeon).", "search for a reaction's path, with the learned potential OrbMol-v2, 2 runs (6 atoms): 91 to 126 s each on 16 vCPUs (AMD EPYC).", "ωB97X-D3(BJ) saddle search and vibrations, and single points in four functionals, in PySCF (6 atoms): 186 s on 4 vCPUs (AMD EPYC).", "CCSD(T) in a triple-zeta basis, and MP2 in that and a quadruple-zeta one, in PySCF, 5 runs (2 to 6 atoms): 4 to 51 s each on 4 vCPUs (AMD EPYC, Intel Xeon)."]}